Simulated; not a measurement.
{"material": "amorphous Si₅₁Y₃₉Ti₁₀ oxynitride with 37% N", "family": "silicate, aluminate and oxynitride glasses", "design": {"Al": 0, "Mg": 0, "Sr": 0, "La": 0, "Y": 39, "Sc": 0, "Ta": 0, "Ti": 10, "nitrogen": 37}, "nominal_atomic_percent": {"Si": 20.21, "Y": 15.46, "Ti": 3.96, "O": 38.03, "N": 22.34}, "method": "One small cell of this glass, which a learned potential quenched from the melt. r²SCAN in the DFT code relaxed the atoms without spin, in a cell whose volume the potential had set, and HSE06 was run on the result. A gap lies between a cell's highest filled and lowest empty levels at Γ, so tail and defect states count. The formation energy is from the elements' crystals and O₂ and N₂ molecules, with no correction. The quench is many orders of magnitude faster than any real melt's, and the glass has no hydrogen or pores, so a deposited film may be denser or lighter. This composition may crystallise, unmix or lose nitrogen when it is really melted.", "check_against_measurements": "None of these values has been checked against measurements.", "atoms_in_the_cell": {"N": 18, "O": 31, "Si": 17, "Ti": 3, "Y": 12}, "shows_crystalline_order": false, "formation_energy_ev_per_atom": -2.539, "r2scan_gap_ev": 2.591, "hse06_gap_ev": 3.715, "relaxation": {"converged": true, "steps": 14, "energy_change_ev": -0.407, "largest_force_left_ev_per_angstrom": 0.038}, "structure_from_the_learned_potential": {"cubic_cell_side_angstrom": 10.175, "positions_angstrom": {"N": [[3.264, 8.743, 8.361], [5.568, 1.561, 7.078], [9.86, 8.663, 9.271], [3.476, 6.984, 3.753], [6.98, 1.758, 0.023], [1.143, 3.004, 2.758], [7.054, 9.119, 0.907], [3.442, 1.586, 2.848], [3.103, 1.673, 8.554], [7.603, 9.952, 8.407], [3.889, 9.399, 5.292], [6.991, 3.244, 4.743], [6.737, 3.81, 1.927], [9.127, 4.273, 3.394], [6.541, 1.081, 2.827], [2.6, 0.172, 0.594], [4.971, 6.33, 9.091], [6.819, 6.086, 6.843]], "O": [[9.032, 2.982, 6.611], [5.07, 6.011, 1.794], [6.888, 8.615, 3.571], [7.522, 6.028, 0.208], [9.563, 8.868, 2.683], [5.844, 8.934, 6.874], [4.702, 9.374, 2.263], [9.249, 1.67, 4.24], [0.792, 3.987, 9.7], [7.65, 0.657, 5.812], [4.434, 3.642, 0.034], [5.102, 0.022, 9.486], [7.211, 5.902, 3.842], [4.511, 4.283, 7.228], [2.111, 6.323, 8.688], [0.128, 6.492, 1.872], [6.508, 4.142, 8.77], [9.065, 7.646, 6.162], [3.435, 3.433, 4.579], [2.538, 5.09, 2.028], [4.017, 7.043, 6.49], [1.662, 1.647, 5.138], [1.379, 8.356, 5.22], [1.591, 4.214, 7.193], [9.813, 1.454, 8.988], [10.155, 10.104, 7.024], [9.833, 5.808, 8.009], [0.922, 5.521, 4.734], [3.054, 7.337, 0.73], [2.263, 9.275, 2.97], [8.881, 2.249, 1.654]], "Si": [[3.473, 0.142, 9.295], [3.534, 6.4, 2.14], [2.337, 2.389, 3.871], [6.605, 0.25, 7.073], [2.782, 8.475, 4.365], [3.499, 7.147, 9.274], [5.679, 5.33, 7.831], [6.693, 0.119, 9.907], [4.15, 8.675, 6.793], [8.175, 2.245, 5.423], [3.337, 0.073, 2.127], [7.128, 2.135, 1.663], [1.039, 5.036, 8.485], [9.366, 10.117, 8.528], [7.393, 4.305, 3.445], [6.326, 9.644, 2.382], [9.679, 2.705, 3.01]], "Ti": [[5.856, 4.953, 0.479], [0.743, 5.167, 2.967], [4.775, 2.683, 8.34]], "Y": [[8.584, 3.207, 9.508], [5.124, 1.788, 4.593], [2.939, 5.234, 5.655], [2.543, 2.833, 0.757], [0.787, 7.951, 7.363], [9.469, 9.366, 4.765], [7.801, 7.372, 8.572], [0.873, 8.58, 1.139], [8.839, 5.427, 5.853], [8.094, 7.29, 2.03], [1.127, 1.986, 7.193], [5.819, 7.274, 4.969]]}}, "structure_relaxed_by_dft": {"cubic_cell_side_angstrom": 10.175, "positions_angstrom": {"N": [[3.304, 8.758, 8.377], [5.564, 1.606, 7.092], [9.815, 8.624, 9.286], [3.545, 6.991, 3.715], [7.098, 1.845, 0.041], [1.128, 3.006, 2.876], [6.971, 9.112, 0.781], [3.425, 1.575, 2.823], [3.043, 1.662, 8.524], [7.618, 10.064, 8.414], [4.065, 9.377, 5.247], [6.961, 3.248, 4.784], [6.724, 3.803, 1.983], [9.107, 4.322, 3.485], [6.477, 1.045, 2.746], [2.551, 0.157, 0.579], [5.023, 6.38, 9.084], [6.841, 6.181, 6.906]], "O": [[8.883, 2.899, 6.803], [5.023, 5.933, 1.723], [6.782, 8.556, 3.42], [7.466, 6.085, 0.326], [9.569, 8.963, 2.631], [5.828, 8.952, 7.034], [4.636, 9.355, 2.168], [9.275, 1.745, 4.418], [0.78, 3.991, 9.611], [7.549, 0.645, 5.774], [4.42, 3.579, 0.002], [5.082, 0.269, 9.528], [7.136, 5.904, 3.866], [4.533, 4.329, 7.226], [2.165, 6.289, 8.601], [0.122, 6.522, 1.975], [6.51, 4.196, 8.788], [9.173, 7.699, 5.811], [3.365, 3.285, 4.71], [2.515, 5.065, 2.047], [4.059, 7.049, 6.473], [1.622, 1.359, 5.068], [1.578, 8.351, 5.319], [1.697, 4.11, 7.14], [9.903, 1.391, 9.007], [10.152, 10.058, 7.036], [9.961, 5.756, 7.808], [1.007, 5.565, 4.727], [3.029, 7.292, 0.701], [2.238, 9.281, 3.012], [8.888, 2.179, 1.84]], "Si": [[3.446, 0.156, 9.299], [3.52, 6.37, 2.112], [2.312, 2.277, 3.904], [6.59, 0.288, 7.094], [2.892, 8.472, 4.347], [3.516, 7.127, 9.254], [5.709, 5.35, 7.838], [6.704, 0.249, 9.897], [4.155, 8.663, 6.801], [8.1, 2.236, 5.513], [3.286, 0.065, 2.107], [7.195, 2.15, 1.699], [1.114, 4.982, 8.381], [9.386, 10.084, 8.537], [7.369, 4.308, 3.493], [6.254, 9.617, 2.278], [9.667, 2.743, 3.142]], "Ti": [[5.883, 4.865, 0.523], [0.751, 5.157, 3.007], [4.696, 2.699, 8.308]], "Y": [[8.583, 3.15, 9.153], [5.146, 1.713, 4.542], [3.001, 5.215, 5.622], [2.518, 2.848, 0.777], [0.668, 7.864, 7.343], [9.895, 9.526, 4.676], [7.311, 7.568, 8.889], [0.845, 8.572, 1.102], [8.788, 5.571, 5.826], [8.118, 7.293, 2.112], [1.18, 1.901, 7.164], [5.859, 7.362, 4.99]]}}, "run_times": ["a learned potential's quench at 7 K/ps in LAMMPS, 4 melts to a run, 4 runs (399 to 401 atoms): 3,948 to 4,021 s each on 4 vCPUs (AMD EPYC).", "a learned potential's quench of 6 small cells in LAMMPS (81 atoms): 210 s on 4 vCPUs (AMD EPYC).", "r²SCAN relaxation, 6 runs (78 to 83 atoms): 50 to 83 s each on 16 vCPUs (Intel Xeon).", "r²SCAN single point, 6 runs (78 to 83 atoms): 6 to 14 s each on 16 vCPUs (Intel Xeon).", "HSE06 single point, 6 runs (78 to 83 atoms): 15 to 43 s each on 16 vCPUs (Intel Xeon)."]}